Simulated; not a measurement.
{"formula": "CuCm2(SO4)2(TeO3)2", "space_group": "P-1", "property": "magnetic ground state among collinear orders", "method": {"name": "r²SCAN", "program": "dft", "known_error": "On compounds of Ce, Yb and the actinides in our tests, it told rightly whether a magnet has a net moment or is an antiferromagnet in 29 of 41, and gave moments to 30 of 43 that have no magnetic order."}, "notes": ["The moments are spins alone, and a site's is that within a sphere whose radius is about 0.4 of its atom's shortest bond.", "A label such as O4 counts that element's sites, in the structure's order.", "The values with spin–orbit coupling rest on a further run, with no atom moved and the spins started along c. All the others leave it out.", "Nearly all the compounds of Cm from which the hull is built are copies of like elements' compounds, so a missing competing phase is likelier than usual."], "caution": "Some of these results are doubtful; see the notes after them.", "structure": {"cell": {"a": 5.219, "b": 7.996, "c": 8.299, "alpha": 61.96, "beta": 74.22, "gamma": 85.4}, "sites": [["Cu", "1a", 0, 0, 0], ["Cm", "2i", 0.0685, 0.2495, 0.5201], ["Te", "2i", 0.4925, 0.7318, 0.1477], ["S", "2i", 0.2556, 0.7443, 0.7556], ["O", "2i", 0.1347, 0.7455, 0.9356], ["O", "2i", 0.1522, 0.5832, 0.7453], ["O", "2i", 0.1829, 0.9171, 0.5963], ["O", "2i", 0.2549, 0.9277, 0.1504], ["O", "2i", 0.2636, 0.5628, 0.383], ["O", "2i", 0.27, 0.1852, 0.7649], ["O", "2i", 0.4521, 0.2609, 0.2765]], "relaxed_in": "r²SCAN", "starting_structure": "a guess, made by putting other elements into another crystal's structure, with its cell estimated from like compounds, by learned potentials and a fit to DFT's volumes"}, "values": {"magnetic_order": "antiferromagnetic", "kind_of_order_is_decided_in_this_method": true, "net_moment_μB_per_formula_unit": 0.0, "site_moments_μB": {"Cu": [0.69, -0.69], "Cm": [6.45, -6.45], "O4": [0.07, -0.07], "O6": [0.06, -0.06]}, "with_spin_orbit": {"sizes_of_spin_moments_μB": {"Cu": 0.69, "Cm": 6.28}}, "without_it_on_the_same_k_points": {"sizes_of_spin_moments_μB": {"Cu": 0.69, "Cm": 6.45}}, "list_of_orders": [{"order": "the ground state's order (spins opposed in none of the Cm–Cu pairs at 3.44 Å, all of the Cm–Cm pairs at 3.88 Å, none at 4.29 Å and all of the Cu–Cu pairs at 5.22 Å)", "energy_meV_per_magnetic_atom": -3.0}, {"order": "spins opposed in none of the Cm–Cu pairs at 3.44 Å, all of the Cm–Cm pairs at 3.88 Å, all at 4.29 Å and all of the Cu–Cu pairs at 5.22 Å", "energy_meV_per_magnetic_atom": -3.0}, {"order": "spins opposed in none of the Cm–Cu pairs at 3.44 Å, none of the Cm–Cm pairs at 3.88 Å, none at 4.29 Å and all of the Cu–Cu pairs at 5.22 Å", "energy_meV_per_magnetic_atom": -2.0}, {"order": "spins opposed in all of the Cm–Cu pairs at 3.44 Å, all of the Cm–Cm pairs at 3.88 Å, none at 4.29 Å and all of the Cu–Cu pairs at 5.22 Å", "energy_meV_per_magnetic_atom": -1.6}, {"order": "Cm opposed to Cu (spins opposed in all of the Cm–Cu pairs at 3.44 Å, none of the Cm–Cm pairs at 3.88 Å, none at 4.29 Å and none of the Cu–Cu pairs at 5.22 Å)", "energy_meV_per_magnetic_atom": -0.1}, {"order": "parallel spins", "energy_meV_per_magnetic_atom": 0}]}, "ground_state": {"method": "r²SCAN", "program": "dft", "energy_above_hull_meV_per_atom": 0}, "notes_on_the_results": {"notes": ["By their coarse meshes of k-points, the list's energies can be several meV off.", "Spins are parallel out to 3.44 Å, and opposed in all of the Cm–Cm pairs at 3.88 Å and in none at 4.29 Å. The spins form (110) layers 1.3 to 1.4 Å apart, three up and three down.", "This is the lowest state found from 17 collinear starts. The list's distances and energies, per Cu or Cm atom, are from rougher runs with fewer k-points, on the structure relaxed from parallel spins. With the full k-points, and relaxed only where that promised a gain, this state lies 3.0 meV per Cu or Cm atom below parallel spins. Relaxing this order promised next to no gain, so its structure is the one to which the parallel start relaxed. The list leaves out further states, from −2.0 up.", "Without a U, the gap in r²SCAN of a compound with moments on an open d shell can be several times too narrow."]}}